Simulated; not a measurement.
{"series": "Selective deposition: Ru(PhEt)(Et-chd) [(1-ethyl-1,4-cyclohexadiene)(ethylbenzene)ruthenium] on a layer of SiMe₂(NMe₂)₂ [bis(dimethylamino)dimethylsilane] on each surface", "what_changes": "the surface", "about": "These values are gathered from the members' own records, and the series may have further members that aren't given here. A pair of members is compared in the methods that have both. The methods disagree on it if two put it in opposite orders, each by more than any stated margin, and it's otherwise too close to tell if one is within that margin. Signs are counted likewise. A percentage is null where the mean size is within the margin. Agreement between methods doesn't show that they're right.", "quantities": [{"quantity": "the whole precursor's adsorption energy on the full layer, in eV", "methods_and_checks": ["Plane-wave PAW DFT on slabs in the DFT code. Learned potentials proposed the structures, r²SCAN+rVV10 converged them, and any other method is a single point on those. Energies have no zero-point terms. Each member has the fastest of its searched reactions, by transition-state theory at 250 °C and 10 Pa, so the sort can change along the series. A product can fall back until its by-product leaves, or until a further step uses it up, which is assumed to take a second. An H atom that splits off an arriving molecule on a metal is assumed not to return. The layer is one packing in a small periodic cell, on an ideal slab, and a missing molecule repeats in every cell. A real layer has a range of gaps, and boundaries and dirt, and can spread aside to make room. A co-reactant can also change it, as by hydrolysing a silane's remaining ligands. So these numbers don't say whether a real film grows. No barrier in a layer has been checked against a measurement. Forty cases on layers were searched again, from another seed and with twice the effort. In r²SCAN+rVV10, 76 bound states moved by 0.06 eV on average (5% of the binding), and three were lower by 0.2 to 0.9 eV. 126 reactions' tops moved by 0.15 eV (13% of their mean distance from the gas's level): 12 were lower by 0.2 to 1.3 eV, and 14 higher by 0.2 to 1.0. So the fastest rate at 250 °C moved over a hundredfold on 17 of 75 faces. Both searches share their potentials and their rules for sites, and can miss the same path. These are calculated steps on ideal slabs, and no forecast of whether or where a film grows, even where the methods agree. A rule that we built on such steps called 22 of 50 published cases of selective deposition rightly (44%), where always saying “no selectivity” gets 25."], "members": [{"member": "amorphous SiO₂ with 4.1 OH per nm²", "r²SCAN+rVV10": -0.86, "rev-vdW-DF2": -0.79, "optB88-vdW": -1.21, "HSE06-D3(BJ)": -0.93}, {"member": "bare Ru(0001)", "r²SCAN+rVV10": -0.77, "rev-vdW-DF2": -0.68, "optB88-vdW": -0.98}, {"member": "methylated amorphous SiO₂ (a model of SiOCH), with 2.8 Si–CH₃ and 1.4 OH per nm²", "r²SCAN+rVV10": -0.72, "rev-vdW-DF2": -0.65, "optB88-vdW": -0.98, "HSE06-D3(BJ)": -0.8, "ωB97M-V": -0.83}]}, {"quantity": "the energy of the fastest reaction's top on the full layer, from the reactants, in eV", "methods_and_checks": ["Plane-wave PAW DFT on slabs in the DFT code. Learned potentials proposed the structures, r²SCAN+rVV10 converged them, and any other method is a single point on those. Energies have no zero-point terms. Each member has the fastest of its searched reactions, by transition-state theory at 250 °C and 10 Pa, so the sort can change along the series. A product can fall back until its by-product leaves, or until a further step uses it up, which is assumed to take a second. An H atom that splits off an arriving molecule on a metal is assumed not to return. The layer is one packing in a small periodic cell, on an ideal slab, and a missing molecule repeats in every cell. A real layer has a range of gaps, and boundaries and dirt, and can spread aside to make room. A co-reactant can also change it, as by hydrolysing a silane's remaining ligands. So these numbers don't say whether a real film grows. No barrier in a layer has been checked against a measurement. Forty cases on layers were searched again, from another seed and with twice the effort. In r²SCAN+rVV10, 76 bound states moved by 0.06 eV on average (5% of the binding), and three were lower by 0.2 to 0.9 eV. 126 reactions' tops moved by 0.15 eV (13% of their mean distance from the gas's level): 12 were lower by 0.2 to 1.3 eV, and 14 higher by 0.2 to 1.0. So the fastest rate at 250 °C moved over a hundredfold on 17 of 75 faces. Both searches share their potentials and their rules for sites, and can miss the same path. These are calculated steps on ideal slabs, and no forecast of whether or where a film grows, even where the methods agree. A rule that we built on such steps called 22 of 50 published cases of selective deposition rightly (44%), where always saying “no selectivity” gets 25."], "members": [{"member": "amorphous SiO₂ with 4.1 OH per nm²", "note": "Ru(PhEt)(Et-chd) → Ru(PhEt)* + Et-chd. Its top is a constrained structure, and no saddle. The path was still rising at its top, so the true one may be higher, unless that rise was only the springs' strain. Somewhere on its path other bonds changed too, or an inhibitor was pushed up.", "r²SCAN+rVV10": 2.19, "rev-vdW-DF2": 2.4, "optB88-vdW": 1.81, "HSE06-D3(BJ)": 2.21}, {"member": "bare Ru(0001)", "note": "[C₆H₁₇N₂Si]* + Ru(PhEt)(Et-chd) → [C₆H₁₇N₂Si]Ru(PhEt)* + Et-chd, where the inhibitor's group is in square brackets. Its top is a constrained structure, and no saddle.", "r²SCAN+rVV10": 2.16, "rev-vdW-DF2": 2.33, "optB88-vdW": 1.93}, {"member": "methylated amorphous SiO₂ (a model of SiOCH), with 2.8 Si–CH₃ and 1.4 OH per nm²", "note": "O–H* + Ru(PhEt)(Et-chd) → O–Ru(PhEt)(Et-chd·H)*.", "r²SCAN+rVV10": 1.14, "rev-vdW-DF2": 1.2, "optB88-vdW": 0.75, "HSE06-D3(BJ)": 1.15, "ωB97M-V": 1.0}]}, {"quantity": "the whole precursor's adsorption energy on the layer with one molecule missing, in eV", "methods_and_checks": ["Plane-wave PAW DFT on slabs in the DFT code. Learned potentials proposed the structures, r²SCAN+rVV10 converged them, and any other method is a single point on those. Energies have no zero-point terms. Each member has the fastest of its searched reactions, by transition-state theory at 250 °C and 10 Pa, so the sort can change along the series. A product can fall back until its by-product leaves, or until a further step uses it up, which is assumed to take a second. An H atom that splits off an arriving molecule on a metal is assumed not to return. The layer is one packing in a small periodic cell, on an ideal slab, and a missing molecule repeats in every cell. A real layer has a range of gaps, and boundaries and dirt, and can spread aside to make room. A co-reactant can also change it, as by hydrolysing a silane's remaining ligands. So these numbers don't say whether a real film grows. No barrier in a layer has been checked against a measurement. Forty cases on layers were searched again, from another seed and with twice the effort. In r²SCAN+rVV10, 76 bound states moved by 0.06 eV on average (5% of the binding), and three were lower by 0.2 to 0.9 eV. 126 reactions' tops moved by 0.15 eV (13% of their mean distance from the gas's level): 12 were lower by 0.2 to 1.3 eV, and 14 higher by 0.2 to 1.0. So the fastest rate at 250 °C moved over a hundredfold on 17 of 75 faces. Both searches share their potentials and their rules for sites, and can miss the same path. These are calculated steps on ideal slabs, and no forecast of whether or where a film grows, even where the methods agree. A rule that we built on such steps called 22 of 50 published cases of selective deposition rightly (44%), where always saying “no selectivity” gets 25."], "members": [{"member": "amorphous SiO₂ with 4.1 OH per nm²", "r²SCAN+rVV10": -1.04, "rev-vdW-DF2": -0.96, "optB88-vdW": -1.42, "HSE06-D3(BJ)": -1.13}, {"member": "bare Ru(0001)", "r²SCAN+rVV10": -1.6, "rev-vdW-DF2": -1.2, "optB88-vdW": -1.29}]}, {"quantity": "the energy of the fastest reaction's top on the layer with one molecule missing, from the reactants, in eV", "methods_and_checks": ["Plane-wave PAW DFT on slabs in the DFT code. Learned potentials proposed the structures, r²SCAN+rVV10 converged them, and any other method is a single point on those. Energies have no zero-point terms. Each member has the fastest of its searched reactions, by transition-state theory at 250 °C and 10 Pa, so the sort can change along the series. A product can fall back until its by-product leaves, or until a further step uses it up, which is assumed to take a second. An H atom that splits off an arriving molecule on a metal is assumed not to return. The layer is one packing in a small periodic cell, on an ideal slab, and a missing molecule repeats in every cell. A real layer has a range of gaps, and boundaries and dirt, and can spread aside to make room. A co-reactant can also change it, as by hydrolysing a silane's remaining ligands. So these numbers don't say whether a real film grows. No barrier in a layer has been checked against a measurement. Forty cases on layers were searched again, from another seed and with twice the effort. In r²SCAN+rVV10, 76 bound states moved by 0.06 eV on average (5% of the binding), and three were lower by 0.2 to 0.9 eV. 126 reactions' tops moved by 0.15 eV (13% of their mean distance from the gas's level): 12 were lower by 0.2 to 1.3 eV, and 14 higher by 0.2 to 1.0. So the fastest rate at 250 °C moved over a hundredfold on 17 of 75 faces. Both searches share their potentials and their rules for sites, and can miss the same path. These are calculated steps on ideal slabs, and no forecast of whether or where a film grows, even where the methods agree. A rule that we built on such steps called 22 of 50 published cases of selective deposition rightly (44%), where always saying “no selectivity” gets 25."], "members": [{"member": "amorphous SiO₂ with 4.1 OH per nm²", "note": "O–H* + Ru(PhEt)(Et-chd) → O–Ru(PhEt)(Et-chd·H)*.", "r²SCAN+rVV10": 0.75, "rev-vdW-DF2": 0.94, "optB88-vdW": 0.33, "HSE06-D3(BJ)": 0.82}, {"member": "bare Ru(0001)", "note": "Ru(PhEt)(Et-chd) → Ru(PhEt)* + Et-chd*.", "r²SCAN+rVV10": -0.75, "rev-vdW-DF2": -0.37, "optB88-vdW": -0.52}]}]}